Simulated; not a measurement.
{"material": "Pm-3m KHgF₃(110) on P6₃/mmc BN(0001)", "family": "junctions of semiconductors and insulators", "design": {"substrate": "BN", "film": "KHgF3", "fit": 1}, "method": "One abrupt interface between two stoichiometric slabs in vacuum, at 0 K, with the film strained to the substrate. Indices are on the axes of each space group's standard setting. Each crystal was relaxed beforehand in r²SCAN+rVV10 in VASP. The learned potential PET-MAD ranked its faces and endings, and with D3 chose the arrangement, and but for magnetic metals and some other magnets set the film's thinning and inner displacements and each slab's far face, which DFT holds as they are. r²SCAN+rVV10 in our DFT code (PAW, 480 eV, dipole correction) relaxed up to 6 Å on each side of the interface, and the same atoms of each slab alone, for up to three pairs of endings. The values are those of the pair with the highest work of separation less the cost of its two cuts, which is the potential's less what the bare slabs gain in DFT. Band edges are those of the unstrained bulk crystals in HSE06, plus any spin–orbit shift from r²SCAN in VASP, lined up by the atoms' potentials in each slab's middle, and followed to the interface along any field there.", "check_against_measurements": {"summary": "The valence offsets were compared with published measurements on 103 pairs, whatever face was measured, and the conduction offsets on 40, many of them derived from measured gaps. They were 0.91 and 0.93 eV off (root mean square). Half of the valence offsets were within 0.38 eV, but 19 missed by over 1 eV, and the worst by 3.9 eV. Sorted afterwards, those with a face that is said to be made neutral by a partly filled plane, or with a warning of a field, did no better than predicting no change, and those with a gap of over 6 eV were about 1.2 eV off. The work and the dipole are unchecked. About a fifth of the library was added after this comparison: most of its magnets, ordered alloys and semimetals, every crystal of over 24 atoms, and those with Pr, Nd or a noble gas.", "properties": {"valence offset": {"bar": "missed, with a mean error in a change of 0.92 eV, against a bar of 0.35 and 1.76 for predicting no change", "least_change_taken_as_resolved": "0.95 eV"}, "conduction offset": {"bar": "missed, with a mean error in a change of 0.70 eV, against a bar of 0.35 and 1.42 for predicting no change", "least_change_taken_as_resolved": "0.95 eV"}}}, "warnings": ["Nothing tests how far the two crystals would react in time, or whether this interface could be grown. Other faces, endings or oxygen contents can give very different values."], "caution": "Some of these results are doubtful; see the notes after them.", "substrate": {"formula": "BN", "space_group": "P6_3/mmc", "lattice_lengths_A": [2.502, 2.502, 6.471], "face": "(0001)", "cells_in_the_ending": 1, "outer_planes_before_relaxing": "BN, BN at 3.2 Å", "on_the_relaxed_bare_face": "each element's outermost atom lies at a depth of 0.0 Å for B and 0.0 Å for N", "hse06_gap_eV": 5.52, "r2scan_rvv10_gap_without_spin_orbit_coupling_eV": 4.72, "spin_orbit_coupling_included": false, "bare_ionisation_energy_eV": 6.58, "bare_electron_affinity_eV": 1.07}, "film": {"formula": "KHgF3", "space_group": "Pm-3m", "lattice_lengths_A": [4.51, 4.51, 4.51], "face": "(110)", "cells_in_the_ending": 1, "outer_planes_before_relaxing": "F, KHgF at 1.6 Å (the cut goes through a plane of F₂, and leaves it partly filled, with F)", "on_the_relaxed_bare_face": "each element's outermost atom lies at a depth of 0.0 Å for F, 0.8 Å for K and 0.8 Å for Hg", "note": "The lattice lengths are the unstrained crystal's, and the bare levels the strained film's.", "hse06_gap_eV": 2.17, "r2scan_rvv10_gap_without_spin_orbit_coupling_eV": 1.03, "spin_orbit_coupling_included": true, "bare_ionisation_energy_eV": 7.42, "bare_electron_affinity_eV": 5.26}, "fit": "2 cells of KHgF₃(110) on 10 of BN(0001), with [001] along [1-100], in 54.2 Å² and 190 atoms; the film is strained by −1.9% and −3.9% in the plane and +3.7% along its normal", "values": {"valence_offset_eV": -0.7, "conduction_offset_eV": -4.05, "work_of_separation_J_per_m2": 0.28, "shortest_distance_across_A": 2.67, "interface_dipole_eV": 0.14, "alignment": "staggered (type II), with the lower conduction edge in KHgF₃ and the higher valence edge in BN"}, "standard_errors": {}, "definitions": {"valence_offset_eV": "The film's valence edge less the substrate's.", "conduction_offset_eV": "The film's conduction edge less the substrate's.", "work_of_separation_J_per_m2": "The energy to part the interface into two relaxed slabs, with the film still strained.", "shortest_distance_across_A": "The shortest distance between an atom of the substrate and one of the film.", "interface_dipole_eV": "How far joining raises the film's levels against the substrate's, from where a common vacuum level puts them."}, "search": ["the learned potential PET-MAD, with D3's dispersion, relaxed 32 placings, and has a work of separation of 0.40 J/m² for this one", "BN ends, before relaxing and in one cell of its face, in BN, BN at 3.2 Å", "KHgF₃ ends, before relaxing and in one cell of its face, in F, KHgF at 1.6 Å (the cut goes through a plane of F₂, and leaves it partly filled, with F)"], "other_endings": [], "bonding": "shortest distance across 2.67 Å (F–B, the film's atom first); contacts within 1.17 times their covalent radii and 0.7 Å of both atoms' shortest: none", "structure": {"cell_A": [[0.0, 4.334, 0.0], [-12.511, 0.0, 0.0], [0.0, 0.0, 53.76]], "symbols": "B N B N B N B N B N B N B N B N B N B N B N B N B N B N B N B N B N B N B N B N B N B N B N B N B N B N B N B N B N B N B N B N B N B N B N B N B N B N B N B N B N B N B N B N B N B N B N B N B N B N B N B N B N B N B N B N B N B N B N B N F K Hg F F F K Hg F F F K Hg F F F K Hg F F F K Hg F F F K Hg F F F K Hg F F F K Hg F F F K Hg F F F K Hg F F F K Hg F F F K Hg F F F K Hg F F F K Hg F F", "substrate_atoms": 120, "positions_from_the_learned_potential_A": [[-9.99, 1.44, 6.7], [-8.74, 0.72, 6.7], [-8.77, 0.71, 10.02], [-10.02, 1.44, 10.02], [-10.01, 1.44, 13.39], [-8.76, 0.72, 13.39], [-8.76, 0.72, 16.62], [-10.01, 1.44, 16.62], [-10.01, 1.44, 19.99], [-8.76, 0.72, 19.98], [-8.79, 0.72, 23.36], [-10.04, 1.44, 23.35], [-11.24, 3.61, 6.7], [-9.99, 2.89, 6.7], [-10.02, 2.88, 10.02], [-11.27, 3.6, 10.02], [-11.26, 3.61, 13.39], [-10.01, 2.89, 13.39], [-10.01, 2.89, 16.62], [-11.26, 3.61, 16.62], [-11.26, 3.61, 19.99], [-10.01, 2.88, 19.98], [-10.05, 2.88, 23.34], [-11.3, 3.6, 23.32], [-7.49, 1.44, 6.7], [-6.24, 0.72, 6.7], [-6.27, 0.71, 10.02], [-7.52, 1.44, 10.02], [-7.51, 1.44, 13.39], [-6.26, 0.72, 13.39], [-6.26, 0.72, 16.62], [-7.51, 1.44, 16.62], [-7.51, 1.44, 19.99], [-6.26, 0.72, 19.98], [-6.29, 0.72, 23.32], [-7.54, 1.44, 23.35], [-8.74, 3.61, 6.7], [-7.49, 2.89, 6.7], [-7.52, 2.88, 10.02], [-8.77, 3.6, 10.02], [-8.76, 3.61, 13.39], [-7.51, 2.89, 13.39], [-7.51, 2.89, 16.62], [-8.76, 3.61, 16.62], [-8.76, 3.61, 19.99], [-7.51, 2.88, 19.98], [-7.54, 2.88, 23.37], [-8.8, 3.61, 23.36], [-4.99, 1.44, 6.7], [-3.74, 0.72, 6.7], [-3.76, 0.71, 10.02], [-5.01, 1.44, 10.02], [-5.0, 1.44, 13.39], [-3.75, 0.72, 13.39], [-3.75, 0.72, 16.62], [-5.0, 1.44, 16.62], [-5.01, 1.44, 19.98], [-3.76, 0.72, 19.98], [-3.79, 0.72, 23.31], [-5.04, 1.44, 23.26], [-6.24, 3.61, 6.7], [-4.99, 2.89, 6.7], [-5.01, 2.88, 10.02], [-6.27, 3.6, 10.02], [-6.26, 3.61, 13.39], [-5.0, 2.89, 13.39], [-5.0, 2.89, 16.62], [-6.26, 3.61, 16.62], [-6.26, 3.61, 19.99], [-5.01, 2.88, 19.98], [-5.04, 2.88, 23.3], [-6.29, 3.61, 23.31], [-2.49, 1.44, 6.7], [-1.23, 0.72, 6.7], [-1.26, 0.71, 10.02], [-2.51, 1.44, 10.02], [-2.5, 1.44, 13.39], [-1.25, 0.72, 13.39], [-1.25, 0.72, 16.62], [-2.5, 1.44, 16.62], [-2.5, 1.44, 19.98], [-1.25, 0.72, 19.98], [-1.29, 0.72, 23.3], [-2.54, 1.44, 23.32], [-3.74, 3.61, 6.7], [-2.49, 2.89, 6.7], [-2.51, 2.88, 10.02], [-3.76, 3.6, 10.02], [-3.75, 3.61, 13.39], [-2.5, 2.89, 13.39], [-2.5, 2.89, 16.62], [-3.75, 3.61, 16.62], [-3.76, 3.61, 19.98], [-2.5, 2.88, 19.98], [-2.54, 2.89, 23.32], [-3.79, 3.61, 23.32], [-12.49, 1.44, 6.7], [-11.24, 0.72, 6.7], [-11.27, 0.71, 10.02], [-0.01, 1.44, 10.02], [0.0, 1.44, 13.39], [-11.26, 0.72, 13.39], [-11.26, 0.72, 16.62], [0.0, 1.44, 16.62], [-0.0, 1.44, 19.99], [-11.26, 0.72, 19.98], [-11.3, 0.71, 23.36], [-0.04, 1.44, 23.31], [-1.23, 3.61, 6.7], [-12.49, 2.89, 6.7], [-0.01, 2.88, 10.02], [-1.26, 3.6, 10.02], [-1.25, 3.61, 13.39], [0.0, 2.89, 13.39], [0.0, 2.89, 16.62], [-1.25, 3.61, 16.62], [-1.25, 3.61, 19.98], [-0.0, 2.88, 19.98], [-0.04, 2.88, 23.32], [-1.29, 3.61, 23.29], [-5.07, 0.5, 47.06], [-10.17, 2.67, 46.22], [-7.04, 0.5, 46.31], [-7.63, 2.67, 46.72], [-8.92, 0.5, 45.14], [-6.06, 0.48, 44.15], [-7.14, 2.66, 42.83], [-10.24, 0.5, 43.22], [-9.78, 2.67, 43.23], [-5.49, 0.5, 41.48], [-8.61, 0.5, 41.48], [-10.18, 2.66, 39.83], [-7.05, 0.5, 39.83], [-7.05, 2.66, 39.83], [-8.61, 0.5, 38.17], [-5.49, 0.5, 38.17], [-7.05, 2.66, 36.52], [-10.18, 0.5, 36.52], [-10.18, 2.66, 36.52], [-5.49, 0.5, 34.87], [-8.61, 0.5, 34.87], [-10.18, 2.66, 33.21], [-7.05, 0.5, 33.21], [-7.05, 2.66, 33.21], [-8.61, 0.5, 31.56], [-5.49, 0.5, 31.56], [-7.08, 2.72, 30.28], [-10.21, 0.51, 29.85], [-9.71, 2.68, 29.7], [-6.02, 0.62, 28.84], [-8.94, 0.53, 27.84], [-10.19, 2.71, 26.91], [-7.07, 0.53, 26.7], [-7.68, 2.69, 26.11], [-5.09, 0.45, 25.95], [-11.32, 0.5, 47.06], [-3.91, 2.67, 46.22], [-0.79, 0.5, 46.31], [-1.37, 2.67, 46.72], [-2.66, 0.5, 45.14], [-12.31, 0.48, 44.15], [-0.88, 2.66, 42.83], [-3.99, 0.5, 43.22], [-3.52, 2.67, 43.23], [-11.74, 0.5, 41.48], [-2.36, 0.5, 41.48], [-3.92, 2.66, 39.83], [-0.8, 0.5, 39.83], [-0.8, 2.66, 39.83], [-2.36, 0.5, 38.17], [-11.74, 0.5, 38.17], [-0.8, 2.66, 36.52], [-3.92, 0.5, 36.52], [-3.92, 2.66, 36.52], [-11.74, 0.5, 34.87], [-2.36, 0.5, 34.87], [-3.92, 2.66, 33.21], [-0.8, 0.5, 33.21], [-0.8, 2.66, 33.21], [-2.36, 0.5, 31.56], [-11.74, 0.5, 31.56], [-0.83, 2.63, 30.27], [-3.97, 0.5, 29.85], [-3.47, 2.67, 29.72], [-12.25, 0.39, 28.83], [-2.66, 0.48, 27.87], [-3.93, 2.63, 26.93], [-0.81, 0.48, 26.7], [-1.42, 2.65, 26.15], [-11.36, 0.57, 25.92]], "relaxed_positions_A": [[-9.99, 1.44, 6.7], [-8.74, 0.72, 6.7], [-8.77, 0.71, 10.02], [-10.02, 1.44, 10.02], [-10.01, 1.44, 13.39], [-8.76, 0.72, 13.39], [-8.76, 0.72, 16.62], [-10.01, 1.44, 16.62], [-10.02, 1.45, 19.93], [-8.77, 0.72, 19.93], [-8.79, 0.71, 23.28], [-10.03, 1.43, 23.27], [-11.24, 3.61, 6.7], [-9.99, 2.89, 6.7], [-10.02, 2.88, 10.02], [-11.27, 3.6, 10.02], [-11.26, 3.61, 13.39], [-10.01, 2.89, 13.39], [-10.01, 2.89, 16.62], [-11.26, 3.61, 16.62], [-11.27, 3.61, 19.93], [-10.02, 2.89, 19.93], [-10.04, 2.88, 23.26], [-11.29, 3.6, 23.25], [-7.49, 1.44, 6.7], [-6.24, 0.72, 6.7], [-6.27, 0.71, 10.02], [-7.52, 1.44, 10.02], [-7.51, 1.44, 13.39], [-6.26, 0.72, 13.39], [-6.26, 0.72, 16.62], [-7.51, 1.44, 16.62], [-7.52, 1.44, 19.92], [-6.27, 0.72, 19.92], [-6.28, 0.71, 23.25], [-7.53, 1.43, 23.29], [-8.74, 3.61, 6.7], [-7.49, 2.89, 6.7], [-7.52, 2.88, 10.02], [-8.77, 3.6, 10.02], [-8.76, 3.61, 13.39], [-7.51, 2.89, 13.39], [-7.51, 2.89, 16.62], [-8.76, 3.61, 16.62], [-8.77, 3.61, 19.93], [-7.52, 2.89, 19.92], [-7.53, 2.88, 23.29], [-8.79, 3.6, 23.29], [-4.99, 1.44, 6.7], [-3.74, 0.72, 6.7], [-3.76, 0.71, 10.02], [-5.01, 1.44, 10.02], [-5.0, 1.44, 13.39], [-3.75, 0.72, 13.39], [-3.75, 0.72, 16.62], [-5.0, 1.44, 16.62], [-5.02, 1.44, 19.92], [-3.77, 0.72, 19.92], [-3.78, 0.71, 23.25], [-5.03, 1.44, 23.21], [-6.24, 3.61, 6.7], [-4.99, 2.89, 6.7], [-5.01, 2.88, 10.02], [-6.27, 3.6, 10.02], [-6.26, 3.61, 13.39], [-5.0, 2.89, 13.39], [-5.0, 2.89, 16.62], [-6.26, 3.61, 16.62], [-6.27, 3.61, 19.92], [-5.02, 2.89, 19.92], [-5.03, 2.88, 23.23], [-6.28, 3.6, 23.25], [-2.49, 1.44, 6.7], [-1.23, 0.72, 6.7], [-1.26, 0.71, 10.02], [-2.51, 1.44, 10.02], [-2.5, 1.44, 13.39], [-1.25, 0.72, 13.39], [-1.25, 0.72, 16.62], [-2.5, 1.44, 16.62], [-2.52, 1.44, 19.92], [-1.26, 0.72, 19.92], [-1.28, 0.71, 23.26], [-2.53, 1.43, 23.28], [-3.74, 3.61, 6.7], [-2.49, 2.89, 6.7], [-2.51, 2.88, 10.02], [-3.76, 3.6, 10.02], [-3.75, 3.61, 13.39], [-2.5, 2.89, 13.39], [-2.5, 2.89, 16.62], [-3.75, 3.61, 16.62], [-3.77, 3.61, 19.92], [-2.52, 2.89, 19.92], [-2.53, 2.88, 23.26], [-3.78, 3.6, 23.26], [-12.49, 1.44, 6.7], [-11.24, 0.72, 6.7], [-11.27, 0.71, 10.02], [-0.01, 1.44, 10.02], [0.0, 1.44, 13.39], [-11.26, 0.72, 13.39], [-11.26, 0.72, 16.62], [0.0, 1.44, 16.62], [-0.01, 1.45, 19.92], [-11.27, 0.72, 19.92], [-11.29, 0.71, 23.28], [-0.03, 1.43, 23.26], [-1.23, 3.61, 6.7], [-12.49, 2.89, 6.7], [-0.01, 2.88, 10.02], [-1.26, 3.6, 10.02], [-1.25, 3.61, 13.39], [0.0, 2.89, 13.39], [0.0, 2.89, 16.62], [-1.25, 3.61, 16.62], [-1.26, 3.61, 19.92], [-0.01, 2.89, 19.92], [-0.03, 2.88, 23.26], [-1.28, 3.6, 23.26], [-5.07, 0.51, 46.95], [-10.17, 2.68, 46.11], [-7.04, 0.51, 46.19], [-7.63, 2.68, 46.6], [-8.92, 0.51, 45.02], [-6.06, 0.49, 44.03], [-7.13, 2.67, 42.71], [-10.24, 0.51, 43.1], [-9.78, 2.68, 43.11], [-5.49, 0.51, 41.36], [-8.61, 0.51, 41.36], [-10.18, 2.68, 39.71], [-7.05, 0.51, 39.71], [-7.05, 2.68, 39.71], [-8.61, 0.51, 38.06], [-5.49, 0.51, 38.06], [-7.05, 2.68, 36.4], [-10.18, 0.51, 36.4], [-10.18, 2.68, 36.4], [-5.49, 0.51, 34.75], [-8.61, 0.51, 34.75], [-10.18, 2.68, 33.1], [-7.05, 0.51, 33.1], [-7.05, 2.68, 33.1], [-8.61, 0.51, 31.44], [-5.49, 0.51, 31.44], [-7.12, 2.73, 30.13], [-10.24, 0.52, 29.72], [-9.76, 2.68, 29.72], [-6.07, 0.63, 28.8], [-8.95, 0.54, 27.79], [-10.15, 2.72, 26.71], [-7.05, 0.54, 26.65], [-7.59, 2.7, 26.28], [-5.04, 0.45, 25.98], [-11.32, 0.51, 46.95], [-3.91, 2.68, 46.11], [-0.79, 0.51, 46.19], [-1.37, 2.68, 46.6], [-2.66, 0.51, 45.02], [-12.31, 0.49, 44.03], [-0.88, 2.67, 42.71], [-3.99, 0.51, 43.1], [-3.52, 2.68, 43.11], [-11.74, 0.51, 41.36], [-2.36, 0.51, 41.36], [-3.92, 2.68, 39.71], [-0.79, 0.51, 39.71], [-0.79, 2.68, 39.71], [-2.36, 0.51, 38.06], [-11.74, 0.51, 38.06], [-0.79, 2.68, 36.4], [-3.92, 0.51, 36.4], [-3.92, 2.68, 36.4], [-11.74, 0.51, 34.75], [-2.36, 0.51, 34.75], [-3.92, 2.68, 33.1], [-0.79, 0.51, 33.1], [-0.79, 2.68, 33.1], [-2.36, 0.51, 31.44], [-11.74, 0.51, 31.44], [-0.87, 2.62, 30.12], [-3.99, 0.5, 29.71], [-3.52, 2.67, 29.72], [-12.3, 0.38, 28.78], [-2.67, 0.48, 27.8], [-3.88, 2.63, 26.71], [-0.78, 0.48, 26.64], [-1.33, 2.65, 26.3], [-11.3, 0.57, 25.94]], "largest_force_eV_per_A": 0.056}, "notes_on_the_results": {"warnings": ["KHgF₃'s bare levels, and so the dipole, are those of its partly filled plane, and may be far from a real surface's. So may the line-up, where the crystals hardly bond.", "The joined cell has rearranged, moving an atom of F in KHgF₃ by 1.2 Å, and another search could end elsewhere.", "Alone, the slab of KHgF₃ has rearranged, moving an atom of F by 1.6 Å, much as in the joined cell. Its bare levels are that slab's, and the work is measured against it."]}, "run_times": ["structure search with the learned potential PET-MAD and D3 (190 atoms): 764 s on 16 vCPUs (AMD EPYC).", "r²SCAN+rVV10 potentials and edges of a bulk crystal in our DFT code, 2 runs (4 to 5 atoms): 3 to 4 s each on 16 vCPUs (AMD EPYC).", "HSE06 band edges of a bulk crystal in our DFT code, 2 runs (4 to 5 atoms): 4 to 11 s each on 16 vCPUs (AMD EPYC, Intel Xeon).", "r²SCAN+rVV10 relaxation of a slab in our DFT code, 3 runs (70 to 190 atoms): 55 to 1,012 s each on 16 vCPUs (Intel Xeon).", "r²SCAN+rVV10 single point of a slab in our DFT code, 3 runs (70 to 190 atoms): 43 to 147 s each on 16 vCPUs (Intel Xeon)."]}